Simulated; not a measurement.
{"series": "Adsorption of ethyl compounds, EtX, on Co(0001), with a full layer of H in fcc hollows", "what_changes": "the head group X", "about": "These values are gathered from the members' own records, and the series may have further members that aren't given here. A pair of members is compared in the methods that have both. The methods disagree on it if two put it in opposite orders, each by more than any stated margin, and it's otherwise too close to tell if one is within that margin. Signs are counted likewise. A percentage is null where the mean size is within the margin. Agreement between methods doesn't show that they're right.", "quantities": [{"quantity": "adsorption energy, in eV", "methods_and_checks": ["Plane-wave PAW DFT, with one adsorbate in a periodic slab's cell. A learned potential proposed the poses, r²SCAN+rVV10 relaxed the best, and the other functionals took its lowest structure, which they relaxed again on metals and left as it was elsewhere, so another form may be lower in them. Each value is for the lowest structure found in which the adsorbate stays whole, counted from the clean slab and the free adsorbate, and is negative for binding. A member that reacted in every start, or in effect in its lowest structure, is missing. Reactions weren't searched for and no barrier was calculated, so a member with no remark on a lower product may be only metastable too. Members can also differ in their cell, as each one's coverage shows, and unlike surfaces in their slab's thickness and in how fully they're ended."], "members": [{"member": "EtOH", "note": "1.2 per nm²; no bond to the surface; its class is unchecked against measurements", "r²SCAN+rVV10": -0.34, "rev-vdW-DF2": -0.29, "vdW-DF2": -0.29}, {"member": "EtSH", "note": "1.2 per nm²; no bond to the surface; its class is unchecked against measurements", "r²SCAN+rVV10": -0.38, "rev-vdW-DF2": -0.35, "vdW-DF2": -0.33}, {"member": "EtCOOH", "note": "1.2 per nm²; no bond to the surface; its class is unchecked against measurements", "r²SCAN+rVV10": -0.44, "rev-vdW-DF2": -0.37, "vdW-DF2": -0.37}, {"member": "EtI", "note": "1.2 per nm²; no bond to the surface; its class is unchecked against measurements", "r²SCAN+rVV10": -0.42, "rev-vdW-DF2": -0.38, "vdW-DF2": -0.37}], "agreement": {"margin": 0.05, "rev-vdW-DF2 against r²SCAN+rVV10": {"on_each_member's_sign": {"agree": 4, "disagree": 0}, "on_each_pair's_order": {"agree": 2, "disagree": 0, "too_close_to_tell": 4}, "mean_difference": 0.0475, "mean_absolute_difference_as_percent_of_the_mean_size": 12.0, "mean_absolute_difference_in_changes_between_members_as_percent_of_their_mean_size": 38.2}, "vdW-DF2 against r²SCAN+rVV10": {"on_each_member's_sign": {"agree": 4, "disagree": 0}, "on_each_pair's_order": {"agree": 2, "disagree": 0, "too_close_to_tell": 4}, "mean_difference": 0.055, "mean_absolute_difference_as_percent_of_the_mean_size": 13.9, "mean_absolute_difference_in_changes_between_members_as_percent_of_their_mean_size": 17.6}}}]}